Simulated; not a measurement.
{"material": "P6₃/mmc MoTe₂(0001) on I-42d AgAlTe₂(101)", "family": "junctions of semiconductors and insulators", "design": {"substrate": "AgAlTe2", "film": "MoTe2", "fit": 1}, "method": "One abrupt interface between two stoichiometric slabs in vacuum, at 0 K, with the film strained to the substrate. Each crystal was relaxed beforehand in r²SCAN+rVV10 in VASP. The learned potential PET-MAD ranked its faces and endings, and with D3 chose the arrangement, and but for a ferromagnet set the film's thinning and inner displacements and each slab's far face, which DFT holds as they are. r²SCAN+rVV10 in our DFT code (PAW, 480 eV, dipole correction) relaxed up to 6 Å on each side of the interface, and the same atoms of each slab alone, for up to three pairs of endings. The values are those of the pair with the highest work of separation less what its two cuts cost in the potential. Band edges are those of the unstrained bulk crystals in HSE06, plus any spin–orbit shift from r²SCAN in VASP, lined up by the atoms' potentials in each slab's middle, and followed to the interface along any field there.", "check_against_measurements": {"summary": "The valence offsets were compared with published measurements on 103 pairs, whatever face was measured, and the conduction offsets on 40, many of them derived from measured gaps. They were 0.91 and 0.93 eV off (root mean square). Half of the valence offsets were within 0.38 eV, but 19 missed by over 1 eV, and the worst by 3.9 eV. Sorted afterwards, those with a face that is said to be made neutral by a partly filled plane, or with a warning of a field, did no better than predicting no change, and those with a gap of over 6 eV were about 1.2 eV off. The work and the dipole are unchecked. About a fifth of the library was added after this comparison: most of its magnets, ordered alloys and semimetals, every crystal of over 24 atoms, and those with Pr, Nd or a noble gas.", "properties": {"valence offset": {"bar": "missed, with a mean error in a change of 0.92 eV, against a bar of 0.35 and 1.76 for predicting no change", "least_change_taken_as_resolved": "0.95 eV"}, "conduction offset": {"bar": "missed, with a mean error in a change of 0.70 eV, against a bar of 0.35 and 1.42 for predicting no change", "least_change_taken_as_resolved": "0.95 eV"}}}, "known_limit": "Where a line on other endings gives only their values, their warnings weren't printed. Such an ending may have a field, charge in its bands, next to no gap or rearranged atoms, as about half of those in a test of junctions did. Our DFT code often warns that a k-mesh, which is shifted off Γ, lacks the crystal's symmetry. For 107 bulk crystals with that warning, the HSE06 gaps were within 0.1 eV of VASP's. Its effect on the slabs is untested.", "warnings": ["Nothing tests whether the two crystals would react, or whether this interface could be grown. Other faces, endings or oxygen contents can give very different values."], "substrate": {"formula": "AgAlTe2", "space_group": "I-42d", "lattice_lengths_A": [6.338, 6.338, 12.03], "face": "(101)", "cells_in_the_ending": 1, "outer_planes_before_relaxing": "Ag, Te at 0.7 Å, Ag at 1.4 Å, Te at 2.2 Å", "hse06_gap_eV": 1.96, "spin_orbit_coupling_included": true, "bare_ionisation_energy_eV": 5.44, "bare_electron_affinity_eV": 3.47}, "film": {"formula": "MoTe2", "space_group": "P6_3/mmc", "lattice_lengths_A": [3.546, 3.546, 14.239], "face": "(0001)", "cells_in_the_ending": 1, "outer_planes_before_relaxing": "Te, Mo at 1.8 Å", "hse06_gap_eV": 1.21, "spin_orbit_coupling_included": true, "bare_ionisation_energy_eV": 5.1, "bare_electron_affinity_eV": 3.89}, "fit": "8 cells of MoTe₂(0001) on 2 of AgAlTe₂(101), with [1-100] along [010], in 86.2 Å² and 160 atoms; the film is strained by +3.2% and −4.1% in the plane and +0.7% along its normal", "values": {"valence_offset_eV": 0.22, "conduction_offset_eV": -0.54, "work_of_separation_J_per_m2": 0.22, "shortest_distance_across_A": 3.36, "interface_dipole_eV": -0.12, "alignment": "straddling (type I), with the lower conduction edge in MoTe₂ and the higher valence edge in MoTe₂"}, "standard_errors": {"work_of_separation_J_per_m2": 0.01, "valence_offset_eV": 0.14, "conduction_offset_eV": 0.14, "interface_dipole_eV": 0.09, "shortest_distance_across_A": 0.2}, "definitions": {"valence_offset_eV": "The film's valence edge less the substrate's.", "conduction_offset_eV": "The film's conduction edge less the substrate's.", "work_of_separation_J_per_m2": "The energy to part the interface into two relaxed slabs, with the film still strained.", "shortest_distance_across_A": "The shortest distance between an atom of the substrate and one of the film.", "interface_dipole_eV": "How far joining raises the film's levels against the substrate's, from where a common vacuum level puts them.", "standard_errors": "Rough allowances for tied endings, a field in a slab or charge in r²SCAN's bands. They aren't statistical, and leave out the method's own error."}, "search": ["the learned potential PET-MAD, with D3's dispersion, relaxed 32 placings of 2 pairs of endings, and has a work of separation of 0.24 J/m² for this one", "AgAlTe₂ ends, before relaxing and in one cell of its face, in Ag, Te at 0.7 Å, Ag at 1.4 Å, Te at 2.2 Å", "MoTe₂ ends, before relaxing and in one cell of its face, in Te, Mo at 1.8 Å"], "other_endings": ["in the same DFT with AgAlTe₂ ending in Te, Al at 0.6 Å, Te at 1.3 Å, Al at 2.0 Å, which ranks 0.01 J/m² behind: valence offset +0.50 eV, conduction offset −0.25 eV, dipole +0.05 eV and work of separation 0.21 J/m²", "another pair of endings ties with the first, in this ranking or in the potential's alone, so its values could have come first"], "bonding": "shortest distance across 3.36 Å (Te–Ag, the film's atom first); contacts within 1.17 times their covalent radii and 0.7 Å of both atoms' shortest: none", "structure": {"cell_A": [[6.338, 0.0, 0.0], [0.0, 13.597, 0.0], [0.0, 0.0, 64.0]], "symbols": "Te Al Te Al Te Ag Te Ag Te Al Te Al Te Ag Te Ag Te Al Te Al Te Ag Te Ag Te Al Te Al Te Ag Te Ag Te Al Te Al Te Ag Te Ag Te Al Te Al Te Ag Te Ag Te Al Te Al Te Ag Te Ag Te Al Te Al Te Ag Te Ag Te Mo Te Te Mo Te Te Mo Te Te Mo Te Te Mo Te Te Mo Te Te Mo Te Te Mo Te Te Mo Te Te Mo Te Te Mo Te Te Mo Te Te Mo Te Te Mo Te Te Mo Te Te Mo Te Te Mo Te Te Mo Te Te Mo Te Te Mo Te Te Mo Te Te Mo Te Te Mo Te Te Mo Te Te Mo Te Te Mo Te Te Mo Te Te Mo Te Te Mo Te Te Mo Te Te Mo Te Te Mo Te", "substrate_atoms": 64, "positions_from_the_learned_potential_A": [[1.66, 1.18, 7.42], [2.75, 3.09, 8.67], [1.63, 5.38, 8.37], [0.0, 0.51, 9.29], [4.88, 2.64, 10.02], [0.15, 4.86, 10.67], [1.43, 13.58, 11.44], [3.15, 2.06, 12.12], [1.58, 4.2, 12.96], [3.17, 6.21, 13.55], [4.88, 1.48, 14.25], [6.34, 3.55, 14.95], [4.75, 5.56, 15.54], [3.17, 0.89, 16.36], [1.46, 2.96, 17.06], [3.17, 5.03, 17.76], [4.75, 0.36, 18.57], [6.34, 2.37, 19.16], [4.88, 4.44, 19.86], [6.34, 6.51, 20.56], [1.58, 1.72, 21.15], [3.17, 3.84, 21.96], [1.46, 5.91, 22.66], [6.34, 1.18, 23.36], [4.77, 3.33, 24.18], [0.04, 5.3, 24.78], [1.75, 0.61, 25.44], [3.2, 2.68, 26.17], [1.7, 4.78, 26.76], [6.03, 0.58, 27.21], [4.08, 1.96, 28.47], [6.23, 3.46, 28.21], [4.82, 7.98, 7.42], [5.92, 9.89, 8.67], [4.8, 12.18, 8.37], [3.17, 7.31, 9.29], [1.71, 9.44, 10.02], [3.32, 11.66, 10.67], [4.6, 6.78, 11.44], [6.32, 8.86, 12.12], [4.75, 11.0, 12.96], [6.34, 13.01, 13.55], [1.71, 8.28, 14.25], [3.17, 10.35, 14.95], [1.58, 12.36, 15.54], [6.34, 7.69, 16.36], [4.62, 9.76, 17.06], [6.34, 11.83, 17.76], [1.58, 7.16, 18.57], [3.17, 9.17, 19.16], [1.71, 11.24, 19.86], [3.17, 13.3, 20.56], [4.75, 8.51, 21.15], [6.34, 10.64, 21.96], [4.62, 12.71, 22.66], [3.17, 7.98, 23.36], [1.62, 10.14, 24.17], [3.21, 12.11, 24.79], [4.96, 7.43, 25.4], [0.08, 9.49, 26.18], [4.87, 11.57, 26.77], [2.92, 7.37, 27.15], [0.98, 8.69, 28.44], [3.13, 10.23, 28.32], [4.69, 0.28, 56.58], [5.77, 12.18, 54.79], [4.68, 0.28, 52.98], [5.83, 12.18, 49.49], [4.74, 0.29, 47.68], [5.83, 12.19, 45.88], [4.74, 0.29, 42.32], [5.82, 12.18, 40.51], [4.74, 0.29, 38.71], [5.9, 12.2, 35.23], [4.82, 0.29, 33.42], [5.89, 12.18, 31.6], [4.69, 3.68, 56.58], [5.77, 1.98, 54.79], [4.68, 3.68, 52.98], [5.83, 1.99, 49.49], [4.74, 3.69, 47.68], [5.83, 1.99, 45.88], [4.74, 3.69, 42.32], [5.82, 1.99, 40.51], [4.74, 3.69, 38.71], [5.9, 2.0, 35.21], [4.82, 3.7, 33.41], [5.93, 1.99, 31.63], [1.52, 1.98, 56.58], [2.6, 0.28, 54.79], [1.52, 1.98, 52.98], [2.66, 0.29, 49.49], [1.58, 1.99, 47.68], [2.66, 0.29, 45.88], [1.57, 1.99, 42.32], [2.65, 0.29, 40.51], [1.57, 1.99, 38.71], [2.73, 0.29, 35.22], [1.66, 1.99, 33.42], [2.73, 0.28, 31.63], [4.69, 7.08, 56.58], [5.77, 5.38, 54.79], [4.68, 7.08, 52.98], [5.83, 5.39, 49.49], [4.74, 7.09, 47.68], [5.83, 5.39, 45.88], [4.74, 7.09, 42.32], [5.82, 5.39, 40.51], [4.74, 7.09, 38.71], [5.89, 5.39, 35.22], [4.79, 7.08, 33.42], [5.89, 5.39, 31.59], [1.52, 5.38, 56.58], [2.6, 3.68, 54.79], [1.52, 5.38, 52.98], [2.66, 3.69, 49.49], [1.58, 5.39, 47.68], [2.66, 3.69, 45.88], [1.57, 5.39, 42.32], [2.65, 3.69, 40.51], [1.57, 5.39, 38.71], [2.73, 3.7, 35.21], [1.63, 5.39, 33.41], [2.72, 3.7, 31.61], [4.69, 10.48, 56.58], [5.77, 8.78, 54.79], [4.68, 10.48, 52.98], [5.83, 8.78, 49.49], [4.74, 10.49, 47.68], [5.83, 8.79, 45.88], [4.74, 10.49, 42.32], [5.82, 8.78, 40.51], [4.74, 10.49, 38.71], [5.89, 8.79, 35.21], [4.8, 10.51, 33.43], [5.86, 8.79, 31.66], [1.52, 8.78, 56.58], [2.6, 7.08, 54.79], [1.52, 8.78, 52.98], [2.66, 7.08, 49.49], [1.58, 8.79, 47.68], [2.66, 7.09, 45.88], [1.57, 8.79, 42.32], [2.65, 7.09, 40.51], [1.57, 8.79, 38.71], [2.71, 7.09, 35.22], [1.64, 8.79, 33.41], [2.72, 7.08, 31.6], [1.52, 12.18, 56.58], [2.6, 10.48, 54.79], [1.52, 12.18, 52.98], [2.66, 10.48, 49.49], [1.58, 12.19, 47.68], [2.66, 10.49, 45.88], [1.57, 12.19, 42.32], [2.65, 10.48, 40.51], [1.57, 12.19, 38.71], [2.71, 10.49, 35.22], [1.63, 12.19, 33.42], [2.73, 10.5, 31.61]], "relaxed_positions_A": [[1.66, 1.18, 7.42], [2.75, 3.09, 8.67], [1.63, 5.38, 8.37], [0.0, 0.51, 9.29], [4.88, 2.64, 10.02], [0.15, 4.86, 10.67], [1.43, 13.58, 11.44], [3.15, 2.06, 12.12], [1.58, 4.2, 12.96], [3.17, 6.21, 13.55], [4.88, 1.48, 14.25], [6.34, 3.55, 14.95], [4.75, 5.56, 15.54], [3.17, 0.89, 16.36], [1.46, 2.96, 17.06], [3.17, 5.03, 17.76], [4.75, 0.36, 18.57], [6.34, 2.37, 19.16], [4.88, 4.44, 19.86], [6.34, 6.51, 20.56], [1.58, 1.72, 21.15], [3.17, 3.84, 21.96], [1.46, 5.91, 22.66], [6.34, 1.18, 23.36], [4.78, 3.33, 24.17], [0.04, 5.3, 24.79], [1.74, 0.61, 25.43], [3.22, 2.67, 26.18], [1.72, 4.78, 26.75], [6.03, 0.55, 27.2], [4.11, 1.96, 28.48], [6.24, 3.46, 28.14], [4.82, 7.98, 7.42], [5.92, 9.89, 8.67], [4.8, 12.18, 8.37], [3.17, 7.31, 9.29], [1.71, 9.44, 10.02], [3.32, 11.66, 10.67], [4.6, 6.78, 11.44], [6.32, 8.86, 12.12], [4.75, 11.0, 12.96], [6.34, 13.01, 13.55], [1.71, 8.28, 14.25], [3.17, 10.35, 14.95], [1.58, 12.36, 15.54], [6.34, 7.69, 16.36], [4.62, 9.76, 17.06], [6.34, 11.83, 17.76], [1.58, 7.16, 18.57], [3.17, 9.17, 19.16], [1.71, 11.24, 19.86], [3.17, 13.3, 20.56], [4.75, 8.51, 21.15], [6.34, 10.64, 21.96], [4.62, 12.71, 22.66], [3.17, 7.98, 23.36], [1.62, 10.14, 24.16], [3.21, 12.11, 24.8], [4.96, 7.43, 25.38], [0.09, 9.48, 26.18], [4.87, 11.55, 26.78], [2.94, 7.37, 27.14], [0.99, 8.66, 28.44], [3.13, 10.22, 28.31], [4.72, 0.29, 56.61], [5.81, 12.19, 54.81], [4.72, 0.29, 53.01], [5.87, 12.19, 49.51], [4.78, 0.29, 47.7], [5.87, 12.19, 45.9], [4.78, 0.29, 42.34], [5.86, 12.19, 40.54], [4.78, 0.29, 38.73], [5.89, 12.2, 35.25], [4.81, 0.28, 33.43], [5.89, 12.19, 31.63], [4.72, 3.69, 56.61], [5.81, 1.99, 54.81], [4.72, 3.69, 53.01], [5.87, 1.99, 49.51], [4.78, 3.69, 47.7], [5.87, 1.99, 45.9], [4.78, 3.69, 42.34], [5.86, 1.99, 40.54], [4.78, 3.69, 38.73], [5.9, 1.99, 35.23], [4.81, 3.69, 33.42], [5.93, 1.99, 31.66], [1.56, 1.99, 56.61], [2.64, 0.29, 54.81], [1.55, 1.99, 53.01], [2.7, 0.29, 49.51], [1.61, 1.99, 47.7], [2.7, 0.29, 45.9], [1.61, 1.99, 42.34], [2.69, 0.29, 40.54], [1.61, 1.99, 38.73], [2.73, 0.28, 35.24], [1.66, 1.99, 33.45], [2.72, 0.28, 31.65], [4.72, 7.09, 56.61], [5.81, 5.39, 54.81], [4.72, 7.09, 53.01], [5.87, 5.39, 49.51], [4.78, 7.09, 47.7], [5.87, 5.39, 45.9], [4.78, 7.09, 42.34], [5.86, 5.39, 40.54], [4.78, 7.09, 38.73], [5.89, 5.38, 35.23], [4.79, 7.07, 33.44], [5.89, 5.39, 31.61], [1.56, 5.39, 56.61], [2.64, 3.69, 54.81], [1.55, 5.39, 53.01], [2.7, 3.69, 49.51], [1.61, 5.39, 47.7], [2.7, 3.69, 45.9], [1.61, 5.39, 42.34], [2.69, 3.69, 40.54], [1.61, 5.39, 38.73], [2.73, 3.7, 35.23], [1.62, 5.4, 33.43], [2.71, 3.7, 31.63], [4.72, 10.49, 56.61], [5.81, 8.79, 54.81], [4.72, 10.49, 53.01], [5.87, 8.79, 49.51], [4.78, 10.49, 47.7], [5.87, 8.79, 45.9], [4.78, 10.49, 42.34], [5.86, 8.79, 40.54], [4.78, 10.49, 38.73], [5.89, 8.78, 35.23], [4.8, 10.51, 33.46], [5.85, 8.8, 31.68], [1.56, 8.79, 56.61], [2.64, 7.09, 54.81], [1.55, 8.79, 53.01], [2.7, 7.09, 49.51], [1.61, 8.79, 47.7], [2.7, 7.09, 45.9], [1.61, 8.79, 42.34], [2.69, 7.09, 40.54], [1.61, 8.79, 38.73], [2.71, 7.09, 35.23], [1.64, 8.79, 33.42], [2.72, 7.08, 31.62], [1.56, 12.19, 56.61], [2.64, 10.49, 54.81], [1.55, 12.19, 53.01], [2.7, 10.49, 49.51], [1.61, 12.19, 47.7], [2.7, 10.49, 45.9], [1.61, 12.19, 42.34], [2.69, 10.49, 40.54], [1.61, 12.19, 38.73], [2.71, 10.48, 35.24], [1.62, 12.18, 33.44], [2.74, 10.5, 31.64]], "largest_force_eV_per_A": 0.021}, "run_times": ["structure search with the learned potential PET-MAD and D3 (160 atoms): 223 s on 16 vCPUs (AMD EPYC).", "r²SCAN+rVV10 potentials and edges of a bulk crystal in our DFT code, 2 runs (6 to 8 atoms): 4 to 5 s each on 16 vCPUs (AMD EPYC).", "HSE06 band edges of a bulk crystal in our DFT code, 2 runs (6 to 8 atoms): 17 to 31 s each on 16 vCPUs (AMD EPYC, Intel Xeon).", "r²SCAN+rVV10 relaxation of a slab in our DFT code, 5 runs (64 to 160 atoms): 50 to 650 s each on 16 vCPUs (AMD EPYC, Intel Xeon).", "r²SCAN+rVV10 single point of a slab in our DFT code, 5 runs (64 to 160 atoms): 40 to 452 s each on 16 vCPUs (AMD EPYC, Intel Xeon)."]}